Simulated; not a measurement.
{"formula": "Al2TeO6", "space_group": "P4_2/mnm", "property": "band gap", "method": {"name": "HSE06, without phonons or spin–orbit coupling, but for the values that name the coupling", "program": "dft"}, "notes": ["The change that spin–orbit coupling makes to the gap is from HSE06 made self-consistent with it."], "structure": {"cell": {"a": 4.455, "c": 8.724}, "sites": [["Al", "4e", 0, 0, 0.335], ["Te", "2a", 0, 0, 0], ["O", "4f", 0.3066, 0.3066, 0], ["O", "8j", 0.3038, 0.3038, 0.332]], "relaxed_in": "r²SCAN", "starting_structure": "a guess, made by putting other elements into another crystal's structure, and relaxing or resizing it with learned potentials"}, "values": {"band_gap_eV": 4.23, "gap_type": "direct", "valence_top_at": "Γ", "conduction_bottom_at": "Γ", "least_direct_gap_eV": 4.23, "band_gap_with_spin_orbit_eV": 4.24, "least_direct_gap_with_spin_orbit_eV": 4.24}, "ground_state": {"method": "r²SCAN", "program": "dft", "energy_above_hull_meV_per_atom": 0, "band_gap_eV": 3.06, "band_gap_with_spin_orbit_eV": 3.07, "magnetic_order": "none"}, "notes_on_the_results": {"on_the_method": {"known_error": "In our tests on crystals other than halides to which it gave 4 to 6 eV, HSE06 missed 14 measured band gaps by 0.4 eV on average, nearly always too narrow, and 28 edges of absorption by as much, either way."}}, "run_times": {"this_property": ["HSE06 single point with band energies (18 atoms, 75 k-points, bands at 2 k-points): 22 s on 16 vCPUs (AMD EPYC).", "HSE06 single point (18 atoms, 32 k-points): 9 s on 16 vCPUs (AMD EPYC).", "HSE06+SOC single point (18 atoms, 32 k-points): 55 s on 16 vCPUs (AMD EPYC).", "Together these used 23 vCPU-minutes."]}}